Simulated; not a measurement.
{"material": "Fm-3m LaN(100) on P-4m2 InGaP₂(001) [zincblende (100)]", "family": "junctions of semiconductors and insulators", "design": {"substrate": "InGaP2", "film": "LaN", "fit": 1}, "method": "One abrupt interface between two stoichiometric slabs in vacuum, at 0 K, with the film strained to the substrate. Indices are on the axes of each space group's standard setting. Each crystal was relaxed beforehand in r²SCAN+rVV10 in VASP. The learned potential PET-MAD ranked its faces and endings, and with D3 chose the arrangement, and but for magnetic metals and some other magnets set the film's thinning and inner displacements and each slab's far face, which DFT holds as they are. r²SCAN+rVV10 in our DFT code (PAW, 480 eV, dipole correction) relaxed up to 6 Å on each side of the interface, and the same atoms of each slab alone, for up to three pairs of endings. The values are those of the pair with the highest work of separation less the cost of its two cuts, which is the potential's less what the bare slabs gain in DFT. A further search with PET-MAD and D3 then tried InGaP₂(001) with endings that keep alternate atoms of a plane, as on a chessboard. Its best pair of endings was relaxed in the same way, with its next if that was within 0.5 J/m², unless the potential put them over 1.5 J/m² behind the first search's best. They're ranked against single points of the first search's leading pair on that build, whose relaxed bare film they use where they share it. In that ranking the cuts' costs are from the bare slabs' DFT energies. Any lead of under 0.4 J/m² then counts as a tie, as does one against a further pair that rests on the cost of a slab whose two faces are unlike. Band edges are those of the unstrained bulk crystals in HSE06, plus any spin–orbit shift, lined up by the atoms' potentials in each slab's middle, and followed to the interface along any field there. The spin–orbit shifts of LaN are HSE06's own, on that build. They're how far the whole zone's edges move, against the mean potential, when the coupling is turned on. The spin–orbit shifts of InGaP₂ are from r²SCAN in VASP. A bare slab's levels follow its field only until a band edge reaches the Fermi level, but the dipole follows it all the way, as the joined cell's levels do.", "check_against_measurements": {"summary": "The valence offsets were compared with published measurements on 103 pairs, whatever face was measured, and the conduction offsets on 40, many of them derived from measured gaps. They were 0.91 and 0.93 eV off (root mean square). Half of the valence offsets were within 0.38 eV, but 19 missed by over 1 eV, and the worst by 3.9 eV. Sorted afterwards, those with a face that is said to be made neutral by a partly filled plane, or with a warning of a field, did no better than predicting no change, and those with a gap of over 6 eV were about 1.2 eV off. The work and the dipole are unchecked. About a fifth of the library was added after this comparison: most of its magnets, ordered alloys and semimetals, every crystal of over 24 atoms, and those with Pr, Nd or a noble gas.", "properties": {"valence offset": {"bar": "missed, with a mean error in a change of 0.92 eV, against a bar of 0.35 and 1.76 for predicting no change", "least_change_taken_as_resolved": "0.95 eV"}, "conduction offset": {"bar": "missed, with a mean error in a change of 0.70 eV, against a bar of 0.35 and 1.42 for predicting no change", "least_change_taken_as_resolved": "0.95 eV"}}}, "known_limit": "Our DFT code often warns that a k-mesh, which is shifted off Γ, lacks the crystal's symmetry. For 107 bulk crystals with that warning, the HSE06 gaps were within 0.1 eV of VASP's. Its effect on the slabs is untested.", "warnings": ["Under this face, InGaP₂'s ordered cell has planes with unlike shares of In and Ga, where a random alloy's are alike. So its bare levels and the values belong to this ordering and ending, and needn't be the alloy's.", "InGaP₂ is a small ordered cell, which stands for a crystal whose mixed atoms are usually disordered. Its gap and band edges may differ from a random one's by a few tenths of an eV.", "Nothing tests how far the two crystals would react in time, or whether this interface could be grown. Other faces, endings or oxygen contents can give very different values."], "caution": "Some of these results are doubtful; see the notes after them.", "substrate": {"formula": "InGaP2", "space_group": "P-4m2", "lattice_lengths_A": [3.985, 3.985, 5.709], "face": "(001)", "cells_in_the_ending": 2, "outer_planes_before_relaxing": "In, P₂ at 1.5 Å, Ga₂ at 2.9 Å", "on_the_relaxed_bare_face": "each element's outermost atom lies at a depth of 0.0 Å for In, 0.4 Å for P and 1.8 Å for Ga", "hse06_gap_eV": 1.78, "r2scan_rvv10_gap_without_spin_orbit_coupling_eV": 1.39, "spin_orbit_coupling_included": true, "bare_ionisation_energy_eV": 4.89, "bare_electron_affinity_eV": 3.11}, "film": {"formula": "LaN", "space_group": "Fm-3m", "lattice_lengths_A": [5.29, 5.29, 5.29], "face": "(100)", "cells_in_the_ending": 1, "outer_planes_before_relaxing": "LaN, LaN at 2.6 Å", "on_the_relaxed_bare_face": "each element's outermost atom lies at a depth of 0.0 Å for La and 0.4 Å for N", "note": "The lattice lengths are the unstrained crystal's, and the bare levels the strained film's.", "hse06_gap_eV": 0.61, "r2scan_rvv10_gap_without_spin_orbit_coupling_eV": 0.13, "spin_orbit_coupling_included": true, "bare_ionisation_energy_eV": null, "bare_electron_affinity_eV": null}, "fit": "5 cells of LaN(100) on 4 of InGaP₂(001), with [031] along [010], in 63.5 Å² and 154 atoms; the film is strained by −4.7% and −4.7% in the plane and +9.9% along its normal", "values": {"valence_offset_eV": null, "conduction_offset_eV": null, "work_of_separation_J_per_m2": 1.52, "shortest_distance_across_A": 2.35, "interface_dipole_eV": null, "alignment": null}, "standard_errors": {"work_of_separation_J_per_m2": 0.05, "valence_offset_eV": null, "conduction_offset_eV": null, "interface_dipole_eV": null, "shortest_distance_across_A": 0.25}, "definitions": {"valence_offset_eV": "The film's valence edge less the substrate's.", "conduction_offset_eV": "The film's conduction edge less the substrate's.", "work_of_separation_J_per_m2": "The energy to part the interface into two relaxed slabs, with the film still strained.", "shortest_distance_across_A": "The shortest distance between an atom of the substrate and one of the film.", "interface_dipole_eV": "How far joining raises the film's levels against the substrate's, from where a common vacuum level puts them.", "standard_errors": "Rough allowances for tied endings, a field in a slab, charge in r²SCAN's bands or a semimetal's gap on the k-mesh. They aren't statistical, and leave out the method's own error."}, "search": ["the learned potential PET-MAD, with D3's dispersion, relaxed 32 placings of 2 pairs of endings in its first search and 32 more in its further one, and has a work of separation of 1.33 J/m² for the reported placing", "InGaP₂(001) is made neutral by a partly filled outer plane, and ends, before relaxing and in 2 cells of its face, in In, P₂ at 1.5 Å, Ga₂ at 2.9 Å", "LaN ends, before relaxing and in one cell of its face, in LaN, LaN at 2.6 Å", "InGaP₂'s indices are on its ordered cell's axes, and its (001) is the (100) face of its parent zincblende"], "other_endings": null, "bonding": "shortest distance across 2.35 Å (N–In, the film's atom first); contacts within 1.17 times their covalent radii and 0.7 Å of both atoms' shortest: N–In 1.6 per nm² at 2.35 Å, La–P 9.4 per nm² at 2.89–3.58 Å, La–In 4.7 per nm² at 3.33–3.67 Å", "structure": {"cell_A": [[0.0, 7.969, 0.0], [-7.969, 0.0, 0.0], [0.0, 0.0, 60.48]], "symbols": "In P P Ga Ga P P In In P P Ga Ga P P In In P P Ga Ga P P In In P P Ga Ga P P In In P P Ga Ga P P In In P P Ga Ga P P In In P P Ga Ga P P In In P P Ga Ga P P In La N La N La N La N La N La N La N La N La N La N La N La N La N La N La N La N La N La N La N La N La N La N La N La N La N La N La N La N La N La N La N La N La N La N La N La N La N La N La N La N La N La N La N La N La N", "substrate_atoms": 64, "positions_from_the_learned_potential_A": [[-0.01, 0.01, 7.3], [-0.0, 5.62, 7.64], [-0.0, 2.36, 7.64], [-2.0, 5.98, 9.03], [-2.0, 1.99, 9.03], [-5.96, 3.98, 10.36], [-2.01, 3.98, 10.36], [0.0, 0.0, 11.91], [0.0, 3.98, 11.91], [0.0, 5.98, 13.46], [0.0, 1.99, 13.46], [-1.99, 5.98, 14.76], [-1.99, 1.99, 14.76], [-5.98, 3.98, 16.07], [-1.99, 3.98, 16.07], [0.0, 0.0, 17.62], [0.0, 3.98, 17.62], [0.0, 5.98, 19.16], [0.0, 1.99, 19.16], [-1.99, 5.98, 20.47], [-1.99, 1.99, 20.47], [-5.98, 3.98, 21.78], [-1.99, 3.98, 21.78], [0.0, 0.0, 23.33], [0.0, 3.98, 23.33], [-7.96, 5.93, 24.92], [-7.95, 2.05, 24.94], [-2.06, 6.0, 26.14], [-2.08, 1.99, 26.12], [-5.61, 3.99, 27.63], [-2.74, 3.97, 27.48], [-0.22, 4.01, 27.66], [-3.99, 3.99, 7.3], [-3.99, 1.64, 7.64], [-3.99, 6.35, 7.64], [-5.98, 1.99, 9.03], [-5.98, 5.98, 9.03], [-1.98, 0.0, 10.36], [-5.99, 0.0, 10.36], [-3.98, 3.98, 11.91], [-3.98, 0.0, 11.91], [-3.98, 1.99, 13.46], [-3.98, 5.98, 13.46], [-5.98, 1.99, 14.76], [-5.98, 5.98, 14.76], [-1.99, 0.0, 16.07], [-5.98, 0.0, 16.07], [-3.98, 3.98, 17.62], [-3.98, 0.0, 17.62], [-3.98, 1.99, 19.16], [-3.98, 5.98, 19.16], [-5.98, 1.99, 20.47], [-5.98, 5.98, 20.47], [-1.99, 0.0, 21.78], [-5.98, 0.0, 21.78], [-3.98, 3.98, 23.33], [-3.98, 0.0, 23.33], [-4.05, 1.96, 24.85], [-4.02, 6.01, 24.85], [-5.93, 1.95, 26.3], [-5.94, 5.97, 26.25], [-1.47, 0.05, 27.4], [-6.12, 7.91, 27.66], [-3.7, 7.72, 28.3], [-5.48, 0.42, 53.18], [-3.09, 7.59, 53.07], [-3.09, 7.59, 50.48], [-5.49, 0.42, 50.74], [-5.49, 0.42, 47.59], [-3.1, 7.59, 48.02], [-3.1, 7.59, 44.68], [-5.49, 0.42, 45.11], [-5.49, 0.42, 41.77], [-3.1, 7.59, 42.2], [-3.1, 7.59, 38.86], [-5.49, 0.42, 39.29], [-5.49, 0.42, 35.96], [-3.1, 7.59, 36.38], [-3.07, 7.58, 33.05], [-5.47, 0.42, 33.42], [-5.6, 0.46, 30.7], [-3.21, 7.54, 30.51], [-2.3, 2.01, 53.18], [-7.87, 1.21, 53.07], [-7.88, 1.22, 50.48], [-2.3, 2.02, 50.74], [-2.3, 2.01, 47.59], [-7.88, 1.22, 48.02], [-7.88, 1.22, 44.68], [-2.3, 2.01, 45.11], [-2.3, 2.01, 41.77], [-7.88, 1.22, 42.2], [-7.88, 1.22, 38.86], [-2.3, 2.01, 39.29], [-2.3, 2.01, 35.96], [-7.88, 1.22, 36.38], [-7.94, 1.2, 33.28], [-2.3, 1.99, 33.55], [-2.22, 2.12, 30.23], [-0.06, 1.19, 30.88], [-3.89, 5.2, 53.18], [-1.5, 4.4, 53.07], [-1.5, 4.4, 50.48], [-3.89, 5.2, 50.74], [-3.9, 5.2, 47.59], [-1.5, 4.41, 48.02], [-1.51, 4.4, 44.68], [-3.89, 5.2, 45.11], [-3.9, 5.2, 41.77], [-1.5, 4.41, 42.2], [-1.51, 4.4, 38.86], [-3.89, 5.2, 39.29], [-3.9, 5.2, 35.96], [-1.5, 4.41, 36.38], [-1.53, 4.43, 33.22], [-3.89, 5.26, 33.51], [-3.95, 5.06, 30.3], [-1.46, 4.47, 30.84], [-0.7, 6.79, 53.18], [-6.28, 6.0, 53.07], [-6.28, 6.0, 50.48], [-0.7, 6.8, 50.74], [-0.71, 6.79, 47.59], [-6.28, 6.0, 48.02], [-6.29, 6.0, 44.68], [-0.71, 6.8, 45.11], [-0.71, 6.79, 41.77], [-6.28, 6.0, 42.2], [-6.29, 6.0, 38.86], [-0.71, 6.8, 39.29], [-0.71, 6.79, 35.96], [-6.28, 6.0, 36.38], [-6.29, 6.0, 33.29], [-0.75, 6.79, 33.55], [-0.64, 6.79, 30.18], [-6.3, 5.97, 30.9], [-7.08, 3.6, 53.18], [-4.68, 2.81, 53.07], [-4.69, 2.81, 50.48], [-7.08, 3.61, 50.74], [-7.09, 3.61, 47.59], [-4.69, 2.81, 48.02], [-4.69, 2.81, 44.68], [-7.08, 3.61, 45.11], [-7.09, 3.61, 41.77], [-4.69, 2.81, 42.2], [-4.69, 2.81, 38.86], [-7.08, 3.61, 39.29], [-7.09, 3.61, 35.96], [-4.69, 2.81, 36.38], [-4.64, 2.82, 33.31], [-7.08, 3.59, 33.43], [-7.02, 3.62, 30.69], [-4.58, 2.77, 30.93]], "relaxed_positions_A": [[-0.01, 0.01, 7.3], [-0.0, 5.62, 7.64], [-0.0, 2.36, 7.64], [-2.0, 5.98, 9.03], [-2.0, 1.99, 9.03], [-5.96, 3.98, 10.36], [-2.01, 3.98, 10.36], [0.0, 0.0, 11.91], [0.0, 3.98, 11.91], [0.0, 5.98, 13.46], [0.0, 1.99, 13.46], [-1.99, 5.98, 14.76], [-1.99, 1.99, 14.76], [-5.98, 3.98, 16.07], [-1.99, 3.98, 16.07], [0.0, 0.0, 17.62], [0.0, 3.98, 17.62], [0.0, 5.98, 19.16], [0.0, 1.99, 19.16], [-1.99, 5.98, 20.47], [-1.99, 1.99, 20.47], [-5.98, 3.98, 21.78], [-1.99, 3.98, 21.78], [0.0, 0.0, 23.33], [0.0, 3.98, 23.33], [-8.01, 5.96, 24.86], [-7.84, 1.99, 24.9], [-2.06, 6.13, 26.13], [-1.87, 1.93, 26.25], [-5.75, 4.07, 27.62], [-3.59, 4.59, 27.91], [-1.01, 4.03, 27.66], [-3.99, 3.99, 7.3], [-3.99, 1.64, 7.64], [-3.99, 6.35, 7.64], [-5.98, 1.99, 9.03], [-5.98, 5.98, 9.03], [-1.98, 0.0, 10.36], [-5.99, 0.0, 10.36], [-3.98, 3.98, 11.91], [-3.98, 0.0, 11.91], [-3.98, 1.99, 13.46], [-3.98, 5.98, 13.46], [-5.98, 1.99, 14.76], [-5.98, 5.98, 14.76], [-1.99, 0.0, 16.07], [-5.98, 0.0, 16.07], [-3.98, 3.98, 17.62], [-3.98, 0.0, 17.62], [-3.98, 1.99, 19.16], [-3.98, 5.98, 19.16], [-5.98, 1.99, 20.47], [-5.98, 5.98, 20.47], [-1.99, 0.0, 21.78], [-5.98, 0.0, 21.78], [-3.98, 3.98, 23.33], [-3.98, 0.0, 23.33], [-3.87, 1.99, 24.92], [-4.06, 6.01, 24.86], [-5.84, 1.99, 26.27], [-6.07, 6.02, 26.22], [-1.59, -0.01, 27.54], [-6.14, 7.97, 27.65], [-3.82, 7.24, 28.35], [-5.74, 0.29, 53.52], [-3.35, 7.46, 53.42], [-3.35, 7.46, 50.83], [-5.74, 0.29, 51.08], [-5.75, 0.29, 47.93], [-3.35, 7.46, 48.36], [-3.36, 7.46, 45.02], [-5.75, 0.29, 45.45], [-5.75, 0.29, 42.12], [-3.35, 7.46, 42.54], [-3.36, 7.46, 39.21], [-5.75, 0.29, 39.64], [-5.75, 0.29, 36.3], [-3.35, 7.46, 36.73], [-3.32, 7.48, 33.3], [-5.73, 0.26, 33.75], [-5.85, 0.34, 30.65], [-3.46, 7.42, 30.67], [-2.55, 1.88, 53.52], [-8.13, 1.08, 53.42], [-8.13, 1.08, 50.83], [-2.56, 1.88, 51.08], [-2.56, 1.88, 47.93], [-8.14, 1.09, 48.36], [-8.14, 1.08, 45.02], [-2.56, 1.88, 45.45], [-2.56, 1.88, 42.12], [-8.14, 1.09, 42.54], [-8.14, 1.08, 39.21], [-2.56, 1.88, 39.64], [-2.56, 1.88, 36.3], [-8.14, 1.09, 36.73], [-8.19, 1.09, 33.41], [-2.55, 1.86, 33.87], [-2.48, 1.95, 30.21], [-0.35, 1.05, 30.96], [-4.15, 5.07, 53.52], [-1.75, 4.27, 53.42], [-1.76, 4.27, 50.83], [-4.15, 5.07, 51.08], [-4.16, 5.07, 47.93], [-1.76, 4.27, 48.36], [-1.76, 4.27, 45.02], [-4.15, 5.07, 45.45], [-4.16, 5.07, 42.12], [-1.76, 4.27, 42.54], [-1.76, 4.27, 39.21], [-4.15, 5.07, 39.64], [-4.16, 5.07, 36.3], [-1.76, 4.27, 36.73], [-1.74, 4.27, 33.43], [-4.13, 5.12, 33.72], [-4.18, 4.96, 30.71], [-1.71, 4.25, 31.03], [-0.96, 6.66, 53.52], [-6.54, 5.86, 53.42], [-6.54, 5.87, 50.83], [-0.96, 6.67, 51.08], [-0.97, 6.66, 47.93], [-6.54, 5.87, 48.36], [-6.55, 5.87, 45.02], [-0.96, 6.67, 45.45], [-0.97, 6.66, 42.12], [-6.54, 5.87, 42.54], [-6.55, 5.87, 39.21], [-0.96, 6.67, 39.64], [-0.97, 6.66, 36.3], [-6.54, 5.87, 36.73], [-6.58, 5.87, 33.47], [-1.01, 6.68, 33.85], [-0.9, 6.64, 30.25], [-6.61, 5.84, 31.06], [-7.34, 3.47, 53.52], [-4.94, 2.68, 53.42], [-4.95, 2.68, 50.83], [-7.34, 3.48, 51.08], [-7.34, 3.48, 47.93], [-4.95, 2.68, 48.36], [-4.95, 2.68, 45.02], [-7.34, 3.48, 45.45], [-7.34, 3.48, 42.12], [-4.95, 2.68, 42.54], [-4.95, 2.68, 39.21], [-7.34, 3.48, 39.64], [-7.34, 3.48, 36.3], [-4.95, 2.68, 36.73], [-4.94, 2.66, 33.49], [-7.32, 3.45, 33.84], [-7.29, 3.53, 30.49], [-4.97, 2.59, 31.09]], "largest_force_eV_per_A": 0.049}, "notes_on_the_results": {"warnings": ["InGaP₂'s bare levels, and so the dipole, are those of its partly filled plane, and may be far from a real surface's. So may the line-up, where the crystals hardly bond.", "The slab of LaN carries a field. The values are less sure for that.", "Alone, the slab of LaN has states deep in its gap, as a face that isn't fully reconstructed does. Its bare levels, the dipole and the work may therefore be far from a real surface's, and so may the line-up where the crystals hardly bond.", "The joined cell has next to no gap in r²SCAN, so the offsets depend on how the states there are filled.", "The joined cell has rearranged, moving an atom of P in InGaP₂ by 1.8 Å, and another search could end elsewhere.", "In the joined cell, through much of the slab of LaN, some distances between neighbours have changed by about 0.4 Å beyond any strain, so it may no longer have the structure that is named.", "Another arrangement ties with the reported one, so its values could have come first.", "The comparison with measurements had no search of the whole zone, and took every spin–orbit shift from r²SCAN, so it doesn't test how the edges of LaN are found here."], "why_null": "Values of other_endings, valence_offset_eV, conduction_offset_eV, interface_dipole_eV, alignment, bare_ionisation_energy_eV and bare_electron_affinity_eV that aren't known to be sound are left out."}, "run_times": ["structure search with the learned potential PET-MAD and D3 (154 atoms): 393 s on 16 vCPUs (AMD EPYC).", "r²SCAN+rVV10 potentials and edges of a bulk crystal in our DFT code, 2 runs (2 to 4 atoms): 3 to 5 s each on 16 vCPUs (AMD EPYC).", "HSE06 band edges of a bulk crystal in our DFT code, 2 runs (2 to 4 atoms): 4 to 8 s each on 16 vCPUs (AMD EPYC).", "r²SCAN+rVV10 relaxation of a slab in our DFT code, 4 runs (64 to 154 atoms): 56 to 2,152 s each on 16 vCPUs (AMD EPYC, Intel Xeon).", "r²SCAN+rVV10 single point of a slab in our DFT code, 4 runs (64 to 154 atoms): 41 to 619 s each on 16 vCPUs (AMD EPYC, Intel Xeon).", "r²SCAN+rVV10 relaxation of a slab in our DFT code (90 atoms): 1,751 s on 16 vCPUs (Intel Xeon).", "r²SCAN+rVV10 single point of a slab in our DFT code (90 atoms): 523 s on 16 vCPUs (Intel Xeon).", "structure search with the learned potential PET-MAD and D3 (154 atoms): 223 s on 16 vCPUs (Intel Xeon).", "r²SCAN+rVV10 single point of a slab in our DFT code, 3 runs (154 atoms): 222 to 593 s each on 32 vCPUs (AMD EPYC, Intel Xeon).", "r²SCAN+rVV10 single point of a slab in our DFT code (64 atoms): 80 s on 8 vCPUs (AMD EPYC).", "r²SCAN+rVV10 single point of a slab in our DFT code, 3 runs (64 to 90 atoms): 56 to 388 s each on 16 vCPUs (AMD EPYC, Intel Xeon).", "potentials and band edges of a bulk crystal in our DFT code, in r²SCAN+rVV10, 2 runs (2 to 4 atoms): 8 to 12 s each on 16 vCPUs (Intel Xeon).", "r²SCAN+rVV10 relaxation of a slab in our DFT code, 2 runs (154 atoms): 273 to 734 s each on 16 vCPUs (AMD EPYC, Intel Xeon).", "r²SCAN+rVV10 relaxation of a slab in our DFT code, 2 runs (64 atoms): 57 to 199 s each on 8 vCPUs (AMD EPYC).", "energies of bare slabs, with their faces cut and relaxed, in the learned potential PET-MAD with D3, 2 runs (64 atoms): 28 to 29 s each on 4 vCPUs (AMD EPYC).", "HSE06 band edges of InGaP₂, at listed points and over the zone, in our DFT code (4 atoms): 10 s on 16 vCPUs (Intel Xeon).", "HSE06 band edges of LaN, at listed points and over the zone, in our DFT code (2 atoms): 12 s on 16 vCPUs (Intel Xeon).", "HSE06 band edges of LaN over the zone, without and with spin–orbit coupling, each started from r²SCAN, in our DFT code (2 atoms): 69 s on 16 vCPUs (Intel Xeon)."]}